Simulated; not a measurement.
{"series": "Adsorption of the methylaluminium chlorides on bare MgO(100), beyond DFT", "what_changes": "the number of Cl", "about": "These values are gathered from the members' own records, and the series may have further members that aren't given here. A pair of members is compared in the methods that have both. The methods disagree on it if two put it in opposite orders, each by more than any stated margin, and it's otherwise too close to tell if one is within that margin. Signs are counted likewise. A percentage is null where the mean size is within the margin. Agreement between methods doesn't show that they're right.", "quantities": [{"quantity": "adsorption energy, in eV", "methods_and_checks": ["Plane-wave PAW DFT, with one adsorbate in a periodic slab's cell. A learned potential proposed the poses, r²SCAN+rVV10 relaxed the best, and the other functionals took its lowest structure, which they relaxed again on metals and left as it was elsewhere, so another form may be lower in them. Each value is for the lowest structure found in which the adsorbate stays whole, counted from the clean slab and the free adsorbate, and is negative for binding. A member that reacted in every start, or in effect in its lowest structure, is missing. Reactions weren't searched for and no barrier was calculated, so a member with no remark on a lower product may be only metastable too. Members can also differ in their cell, as each one's coverage shows, and unlike surfaces in their slab's thickness and in how fully they're ended. The methods beyond DFT are single points on r²SCAN+rVV10's structures. The RPA takes the whole slab and PBEsol's orbitals, and rSE adds renormalised single excitations. A CCSD(T)-corrected value is RPA+rSE's on the slab, or failing that r²SCAN+rVV10's, plus CCSD(T)'s difference from it on a capped cluster."], "members": [{"member": "AlMe3", "note": "0.7 per nm²; Al bonded to the surface's O at 1.86 Å; counted from the monomer, though its vapour can be largely dimers; in r²SCAN+rVV10 its class is unchecked against measurements; in RPA+rSE its class is unchecked against measurements", "RPA+rSE": -1.85, "RPA": -1.64, "r²SCAN+rVV10": -2.03, "rev-vdW-DF2": -1.65, "RPBE-D3": -1.97, "HSE06-D3": -2.31, "ωB97M-V": -2.01}, {"member": "AlMe2Cl", "note": "0.7 per nm²; Al bonded to the surface's O at 1.83 Å; counted from the monomer, though its vapour can be largely dimers; in r²SCAN+rVV10 its class is unchecked against measurements; in RPA+rSE its class is unchecked against measurements", "RPA+rSE": -2.13, "RPA": -1.95, "r²SCAN+rVV10": -2.3, "rev-vdW-DF2": -1.94, "RPBE-D3": -2.2, "HSE06-D3": -2.61, "ωB97M-V": -2.3}, {"member": "AlCl3", "note": "0.7 per nm²; Al bonded to the surface's O at 1.78 Å; counted from the monomer, though its vapour can be largely dimers; in r²SCAN+rVV10 its class is unchecked against measurements; in RPA+rSE its class is unchecked against measurements", "RPA+rSE": -2.72, "RPA": -2.58, "r²SCAN+rVV10": -2.9, "rev-vdW-DF2": -2.54, "RPBE-D3": -2.73, "HSE06-D3": -3.26, "ωB97M-V": -2.92}], "agreement": {"margin": 0.05, "all methods": {"on_each_member's_sign": {"agree": 3, "disagree": 0}, "on_each_pair's_order": {"agree": 3, "disagree": 0}}, "RPA against RPA+rSE": {"on_each_member's_sign": {"agree": 3, "disagree": 0}, "on_each_pair's_order": {"agree": 3, "disagree": 0}, "mean_difference": 0.177, "mean_absolute_difference_as_percent_of_the_mean_size": 7.9, "mean_absolute_difference_in_changes_between_members_as_percent_of_their_mean_size": 8.0}, "r²SCAN+rVV10 against RPA+rSE": {"on_each_member's_sign": {"agree": 3, "disagree": 0}, "on_each_pair's_order": {"agree": 3, "disagree": 0}, "mean_difference": -0.177, "mean_absolute_difference_as_percent_of_the_mean_size": 7.9, "mean_absolute_difference_in_changes_between_members_as_percent_of_their_mean_size": 1.1}, "rev-vdW-DF2 against RPA+rSE": {"on_each_member's_sign": {"agree": 3, "disagree": 0}, "on_each_pair's_order": {"agree": 3, "disagree": 0}, "mean_difference": 0.19, "mean_absolute_difference_as_percent_of_the_mean_size": 8.5, "mean_absolute_difference_in_changes_between_members_as_percent_of_their_mean_size": 2.3}, "RPBE-D3 against RPA+rSE": {"on_each_member's_sign": {"agree": 3, "disagree": 0}, "on_each_pair's_order": {"agree": 3, "disagree": 0}, "mean_difference": -0.0667, "mean_absolute_difference_as_percent_of_the_mean_size": 3.0, "mean_absolute_difference_in_changes_between_members_as_percent_of_their_mean_size": 12.6}, "HSE06-D3 against RPA+rSE": {"on_each_member's_sign": {"agree": 3, "disagree": 0}, "on_each_pair's_order": {"agree": 3, "disagree": 0}, "mean_difference": -0.493, "mean_absolute_difference_as_percent_of_the_mean_size": 22.1, "mean_absolute_difference_in_changes_between_members_as_percent_of_their_mean_size": 9.2}, "ωB97M-V against RPA+rSE": {"on_each_member's_sign": {"agree": 3, "disagree": 0}, "on_each_pair's_order": {"agree": 3, "disagree": 0}, "mean_difference": -0.177, "mean_absolute_difference_as_percent_of_the_mean_size": 7.9, "mean_absolute_difference_in_changes_between_members_as_percent_of_their_mean_size": 4.6}}}]}